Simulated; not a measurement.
{"reaction": "YCl3 + SiCl3 → YCl2 + SiCl4", "what": "Abstraction in the gas: SiCl3 takes Cl from Y.", "about": "One reaction of two uncharged molecules in the gas. The first is a precursor for atomic layer or chemical vapour deposition, a fragment of one or the product of its earlier exchanges, and the other a co-reactant, etchant, by-product or radical that it may meet. Such reactions run where doses overlap, and are only analogues of those on a surface. The reaction was listed by rule, so the same pair may react faster in another way, and its molecules may never have been made. Each is taken as a monomer, though some, such as BH3 and many of Al's, dimerise. Formulas show which atoms are joined, and no multiple bonds.", "method": {"program": "PySCF 2.15.1, in Gaussian basis sets with density fitting. Elements beyond Kr have scalar-relativistic core potentials, and lighter ones no relativity.", "search": "The learned potential OrbMol-v2 searched each molecule's shapes, conformers and spins. It sought the path from random guesses with the bonds half made, and by drawing the free molecules together, and followed each saddle down on both sides. Isomers of one complex are taken to interconvert freely.", "structures": "The lowest few forms of each molecule and the lowest path's saddles were relaxed in ωB97X-D3(BJ), in def2-TZVP with def2-SVP on C and H. So were that path's intermediates, and the reactants' complex and the deepest one where the potential binds them by over 34 kJ/mol, in one whole spin. That functional also gave the harmonic vibrations (by finite differences), the dipoles, the Mayer bond orders and the Hirshfeld charges, whose free atoms are spherical, spin-restricted Hartree–Fock ones.", "energies": "Single points on those structures in def2-TZVPD, with no counterpoise correction. ωB97M-V is the main method, and each molecule has the spin that is lowest in it. Open shells are unrestricted, and so is a singlet saddle, pair's complex or molecule with a partly filled d shell, where ωB97X-D3(BJ) finds that lower. Those states were tested for stability only in that functional, from which the others start. The d⁰ molecules of Cr, Ru and Os were tested too, unless a doubt says otherwise, but are taken as open shells only where all four functionals prefer that by 8 kJ/mol or more, since exact exchange favours it. Other singlet molecules are restricted and untested. r²SCAN has no exact exchange, and usually puts barriers too low. Spin–orbit coupling is left out, but for the levels of free O, OH and halogen atoms, which are from separate first-order PBE0 runs in our DFT code.", "CCSD(T)": "On restricted Hartree–Fock orbitals with a frozen core, in def2-TZVPP, plus MP2's change on going to def2-QZVPP. It isn't extrapolated to a complete basis. Transition metals' outer s and p shells, and the d shells of Ga to Br and In to I, are correlated in these valence bases with no counterpoise correction, which overbinds their saddles and complexes (by up to 26 kJ/mol, or 39%, in a few tests in MP2).", "thermal_terms": "Ideal gases at 1 bar, of rigid rotors with unscaled harmonic vibrations, each in one conformer. The entropy of modes under about 100 cm⁻¹ is damped by Grimme's formula. All the methods share these terms."}, "known_errors": ["Against measurements on small molecules, ωB97M-V missed three of our five marks. Its reaction enthalpies are off by 7 kJ/mol on average (8%) in 27 cases with no transition metal, which passed, and by 20 (24%) in 14 with one, which missed. Its 16 rates of abstraction are off threefold on average, which passed. Its 12 other rates are off twentyfold, and their changes between like cases by 106%, which missed. The worst are its only two of transition metals: Ti(NMe2)4 with NH3 is ten million times too slow, for no known reason, and Fe(CO)4 with H2, which changes spin, 20,000 times too fast. Its 20 activation energies are off by 7 kJ/mol (42%), which missed. In that order CCSD(T), which lacks that Ti case, is off by 6%, 16%, elevenfold, eightfold and 21%. Four more cases have no calculated rate. Nearly all the rates are of silanes and germanes, and none is of Mo, W, Ru, Rh or Ir, nor of an exchange between centres, a silylation, an addition to an oxo or a transfer of O.", "In 47 random cases with a rate, most of them small, a separate search from other random starts gave one over ten times higher in 1 (2%), by 300,000 times, and over ten times lower in 2.", "DFT refines only the potential's lowest saddle for a stage, unless that fails. "], "molecules": {"YCl3": {"spin": "singlet", "reacting_bonds": ["Y–Cl 2.43 Å, order 1.02"], "charges_e": ["Y +0.87"], "dipole_D": 0.06, "symmetry_number": 6}, "SiCl3": {"spin": "doublet", "dipole_D": 0.59, "symmetry_number": 3}, "YCl2": {"spin": "doublet", "charges_e": ["Y +0.60"], "dipole_D": 2.83, "symmetry_number": 2}, "SiCl4": {"spin": "singlet", "reacting_bonds": ["Si–Cl 2.02 Å, order 1.25"], "charges_e": ["Si +0.34"], "dipole_D": 0.01, "symmetry_number": 12}}, "reaction_enthalpy_at_298_K_kJ_mol": {"ωB97M-V": 52.5, "PW6B95-D3(BJ)": 58.8, "PBE0-D3(BJ)": 59.2, "r²SCAN-D4": 69.7, "CCSD(T)": 58.3, "range": "17.2 kJ/mol, 29% of their mean size", "signs": "agree"}, "of_which_zero_point_kJ_mol": 3.1, "reaction_entropy_at_298_K_J_mol_K": -19.4, "ωB97M-V_reaction_free_energy_at_1_bar_kJ_mol": {"100 °C": 59.3, "200 °C": 60.6, "300 °C": 61.9, "400 °C": 63.0}, "doubts": ["Some of these results are doubtful; see the notes after them."], "notes_on_the_results": {"doubts": ["Its highest saddle lies below the free reactants in electronic energy, where transition-state theory overstates the rate. No barrier was sought on the way into the complex before it."]}, "run_times": ["search over shapes, conformers and spins, with the learned potential OrbMol-v2, 4 runs (3 to 5 atoms): 10 to 13 s each on 4 vCPUs (AMD EPYC, Intel Xeon).", "ωB97X-D3(BJ) relaxations and vibrations, and single points in four functionals, in PySCF, 2 runs (4 to 5 atoms): 78 to 105 s each on 8 vCPUs (AMD EPYC).", "ωB97X-D3(BJ) relaxations and vibrations, and single points in four functionals, in PySCF (4 atoms): 217 s on 4 vCPUs (AMD EPYC).", "ωB97X-D3(BJ) relaxations and vibrations, and single points in four functionals, in PySCF (3 atoms): 86 s on 16 vCPUs (AMD EPYC).", "search for a reaction's path, with the learned potential OrbMol-v2, 2 runs (8 atoms): 195 to 371 s each on 16 vCPUs (AMD EPYC).", "ωB97X-D3(BJ) saddle search and vibrations, and single points in four functionals, in PySCF (8 atoms): 3,209 s on 16 vCPUs (Intel Xeon).", "ωB97X-D3(BJ) relaxation of a complex, its vibrations, and single points in four functionals, in PySCF, 2 runs (8 atoms): 880 to 1,050 s each on 16 vCPUs (AMD EPYC, Intel Xeon).", "CCSD(T) in a triple-zeta basis, and MP2 in that and a quadruple-zeta one, in PySCF (8 atoms): 7,074 s on 32 vCPUs (Intel Xeon).", "CCSD(T) in a triple-zeta basis, and MP2 in that and a quadruple-zeta one, in PySCF, 3 runs (4 to 5 atoms): 117 to 302 s each on 8 vCPUs (AMD EPYC).", "CCSD(T) in a triple-zeta basis, and MP2 in that and a quadruple-zeta one, in PySCF (3 atoms): 161 s on 4 vCPUs (AMD EPYC)."]}